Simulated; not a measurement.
{"material": "Ibam V₆Si₅(010) on P6₃mc CdSe(11-20)", "family": "metals on semiconductors and insulators", "design": {"substrate": "CdSe", "film": "V6Si5", "fit": 1}, "method": "One abrupt interface between two stoichiometric slabs in vacuum, at 0 K, with the film strained to the substrate. Indices are on the axes of each space group's standard setting. Each crystal was relaxed beforehand in r²SCAN+rVV10 in VASP. The learned potential PET-MAD ranked its faces and endings, and with D3 chose the arrangement, and but for magnetic metals and some other magnets set the film's thinning and inner displacements and each slab's far face, which DFT holds as they are. r²SCAN+rVV10 in our DFT code (PAW, 480 eV, dipole correction) relaxed up to 6 Å on each side of the interface, and the same atoms of each slab alone, for up to three pairs of endings. The values are those of the pair with the highest work of separation less the cost of its two cuts, which is the potential's less what the bare slabs gain in DFT. Band edges are those of the unstrained bulk crystals in HSE06, plus any spin–orbit shift from r²SCAN in VASP, lined up by the atoms' potentials in each slab's middle, and followed to the interface along any field there.", "check_against_measurements": {"summary": "The barriers were compared with published measurements on 249 pairs, whatever face was measured and with a pair's two barriers related by its measured gap, and were 0.45 eV off for electrons and 0.53 for holes (root mean square), with the largest misses on wide gaps. Their differences between two substrates under one metal beat predicting none, though for electrons only narrowly without the gaps of over 5 eV, but those between two metals on one substrate didn't: they were 0.44 eV off against 0.38, though 70% of those measured at 0.2 eV or more had the right sign. The works were compared with those of 62 pairs, mostly from liquid drops on ceramics or glass and then raised by 28% (the median by which the solid metals' calculated surface energies exceed their liquids' measured surface tensions), and were 0.76 J/m² too high on average, most of all on nitrides, SiC and diamond, and their differences were worse than predicting none (1.04 against 0.54 J/m²). The dipole is unchecked. Where two metals' barriers were calculated to differ by 0.65 eV or more, the measured difference was typically a third of that, so a ranking of metals is the calculation's, and may not hold in real contacts. The 25 electron barriers that were calculated at 0.6 eV or less, with 1.5 eV or more for holes, were 0.5 eV too low on average. About a fifth of the library was added after this comparison: most of its magnets, ordered alloys and semimetals, every crystal of over 24 atoms, and those with Pr, Nd or a noble gas. Eleven electron barriers with those metals, seven of them Cr's, were then 0.77 eV off, or 0.43 without Cr on BN, which was 2.2 eV too low. Three more were stopped unfinished.", "properties": {"electron barrier": {"bar": "missed, with an error in a change of substrate of 0.63 eV, against a bar of 0.40 and 1.31 for predicting no change", "least_change_taken_as_resolved": "0.65 eV"}, "hole barrier": {"bar": "missed, with an error in a change of substrate of 0.80 eV, against a bar of 0.40 and 1.71 for predicting no change", "least_change_taken_as_resolved": "0.8 eV"}}, "failed": {"a barrier's change between two metals on one substrate": "an error of 0.44 eV, against a bar of 0.40 and 0.38 for predicting no change", "work of separation": "an error in a change of 1.04 J/m², against a bar of 0.45 and 0.54 for predicting no change"}}, "known_limit": "Against measurements of liquid metals on crystals with a gap, this method's works of separation did worse than predicting no change. They are those of ideal, clean faces, and can be many times the measured ones, above all on diamond, SiC and nitrides.", "warnings": ["Nothing tests how far the two crystals would react in time, or whether this interface could be grown. Other faces, endings or oxygen contents can give very different values."], "caution": "Some of these results are doubtful; see the notes after them.", "substrate": {"formula": "CdSe", "space_group": "P6_3mc", "lattice_lengths_A": [4.328, 4.328, 7.049], "face": "(11-20)", "cells_in_the_ending": 1, "outer_planes_before_relaxing": "Cd₂Se₂, Cd₂Se₂ at 2.2 Å", "on_the_relaxed_bare_face": "each element's outermost atom lies at a depth of 0.0 Å for Se and 0.7 Å for Cd", "hse06_gap_eV": 1.46, "r2scan_rvv10_gap_without_spin_orbit_coupling_eV": 1.08, "spin_orbit_coupling_included": true, "bare_ionisation_energy_eV": 6.15, "bare_electron_affinity_eV": 4.69}, "film": {"formula": "V6Si5", "space_group": "Ibam", "lattice_lengths_A": [7.438, 15.801, 4.793], "face": "(010)", "cells_in_the_ending": 1, "outer_planes_before_relaxing": "V₂Si₂, V₂ at 1.3 Å, V₂ at 2.0 Å, Si₂ at 2.4 Å", "on_the_relaxed_bare_face": "each element's outermost atom lies at a depth of 0.0 Å for Si and 0.3 Å for V", "note": "The lattice lengths are the unstrained crystal's, and the bare levels the strained film's.", "bare_work_function_eV": 4.18}, "fit": "3 cells of V₆Si₅(010) on 2 of CdSe(11-20), with [100] along [1-100], in 105.7 Å² and 220 atoms; the film is strained by +0.8% and −2.0% in the plane and +0.4% along its normal", "values": {"electron_barrier_eV": 0.13, "hole_barrier_eV": 1.33, "work_of_separation_J_per_m2": 1.36, "shortest_distance_across_A": 2.39, "interface_dipole_eV": -0.64}, "standard_errors": {"electron_barrier_eV": 0.2, "hole_barrier_eV": 0.2, "interface_dipole_eV": 0.2}, "definitions": {"electron_barrier_eV": "The substrate's conduction edge less the Fermi level.", "hole_barrier_eV": "The Fermi level less the substrate's valence edge.", "work_of_separation_J_per_m2": "The energy to part the interface into two relaxed slabs, with the film still strained.", "shortest_distance_across_A": "The shortest distance between an atom of the substrate and one of the film.", "interface_dipole_eV": "How far joining raises the film's levels against the substrate's, from where a common vacuum level puts them.", "standard_errors": "Rough allowances for tied endings, a field in a slab, charge in r²SCAN's bands or a semimetal's gap on the k-mesh. They aren't statistical, and leave out the method's own error."}, "search": ["the learned potential PET-MAD, with D3's dispersion, relaxed 30 placings of 3 pairs of endings, and has a work of separation of 1.65 J/m² for this one", "CdSe ends, before relaxing and in one cell of its face, in Cd₂Se₂, Cd₂Se₂ at 2.2 Å", "V₆Si₅ ends, before relaxing and in one cell of its face, in V₂Si₂, V₂ at 1.3 Å, V₂ at 2.0 Å, Si₂ at 2.4 Å"], "other_endings": ["in the same DFT with V₆Si₅ ending in Si, V₂Si₂ at 1.0 Å, V₂ at 2.3 Å, V₂ at 3.0 Å (the cut goes through a plane of Si₂, and leaves it partly filled, with Si), which ranks 0.42 J/m² behind: electron barrier −0.13 eV, hole barrier 1.58 eV, dipole +0.25 eV and work of separation 0.88 J/m², with a bare work function of 4.81 eV for V₆Si₅ and Si–Se nearest across (its joined cell's furthest atom, of Se, moved 0.83 Å; less sure, for charge in r²SCAN's own bands and a negative barrier)", "in the same DFT with V₆Si₅ ending in Si₂, V₂Si₂ at 1.0 Å, V₂ at 2.3 Å, V₂ at 3.0 Å, which ranks 0.57 J/m² behind: electron barrier −0.09 eV, hole barrier 1.55 eV, dipole +0.22 eV and work of separation 0.80 J/m², with a bare work function of 4.82 eV for V₆Si₅ and Si–Se nearest across (its joined cell's furthest atom, of Se, moved 0.77 Å; less sure, for charge in r²SCAN's own bands and a negative barrier)"], "bonding": "shortest distance across 2.39 Å (V–Se, the film's atom first); contacts within 1.17 times their covalent radii and 0.7 Å of both atoms' shortest: V–Se 9.5 per nm² at 2.39–2.58 Å, Si–Cd 5.7 per nm² at 2.56–2.96 Å, V–Cd 9.5 per nm² at 2.72–3.44 Å", "structure": {"cell_A": [[0.0, 7.497, 0.0], [-14.097, 0.0, 0.0], [0.0, 0.0, 51.2]], "symbols": "Cd Cd Se Se Cd Cd Se Se Cd Cd Se Se Cd Cd Se Se Cd Cd Se Se Cd Cd Se Se Cd Cd Se Se Cd Cd Se Se Cd Cd Se Se Cd Cd Se Se Cd Cd Se Se Cd Cd Se Se Cd Cd Se Se Cd Cd Se Se Cd Cd Se Se Cd Cd Se Se Cd Cd Se Se Cd Cd Se Se Cd Cd Se Se Cd Cd Se Se Cd Cd Se Se Cd Cd Se Se Si Si Si Si V V V V V V Si Si Si Si V V V V V V Si Si Si Si Si Si V V V V V V Si Si Si Si V V V V V V Si Si Si Si Si Si V V V V V V Si Si Si Si V V V V V V Si Si Si Si Si Si V V V V V V Si Si Si Si V V V V V V Si Si Si Si Si Si V V V V V V Si Si Si Si V V V V V V Si Si Si Si Si Si V V V V V V Si Si Si Si V V V V V V Si Si", "substrate_atoms": 88, "positions_from_the_learned_potential_A": [[-0.38, 4.56, 7.4], [-3.91, 2.93, 7.4], [-2.79, 5.13, 6.71], [-6.31, 2.36, 6.71], [-0.02, 1.24, 8.95], [-3.55, 6.25, 8.95], [-2.7, 1.27, 9.04], [-6.23, 6.22, 9.04], [-0.03, 4.98, 11.22], [-3.56, 2.51, 11.22], [-2.69, 5.01, 11.16], [-6.21, 2.48, 11.16], [-0.0, 1.25, 13.34], [-3.53, 6.25, 13.34], [-2.65, 1.25, 13.34], [-6.18, 6.25, 13.34], [-0.0, 5.0, 15.51], [-3.53, 2.5, 15.51], [-2.65, 5.0, 15.51], [-6.18, 2.5, 15.51], [-0.0, 1.25, 17.67], [-3.53, 6.25, 17.67], [-2.65, 1.25, 17.67], [-6.18, 6.25, 17.67], [-0.0, 5.0, 19.84], [-3.53, 2.5, 19.84], [-2.65, 5.0, 19.84], [-6.18, 2.5, 19.84], [-0.0, 1.25, 22.0], [-3.53, 6.25, 22.0], [-2.65, 1.25, 22.0], [-6.18, 6.25, 22.0], [-0.23, 5.01, 24.03], [-3.46, 2.55, 24.2], [-2.79, 5.09, 24.45], [-6.12, 2.64, 24.0], [-0.21, 1.19, 26.24], [-3.83, 6.04, 27.19], [-2.78, 1.03, 26.4], [-6.07, 6.79, 25.81], [-0.52, 4.8, 27.62], [-3.3, 2.3, 28.61], [-5.42, 3.65, 27.44], [-7.13, 1.7, 29.34], [-7.43, 4.56, 7.4], [-10.96, 2.93, 7.4], [-9.83, 5.13, 6.71], [-13.36, 2.36, 6.71], [-7.07, 1.24, 8.95], [-10.6, 6.25, 8.95], [-9.75, 1.27, 9.04], [-13.27, 6.22, 9.04], [-7.08, 4.98, 11.22], [-10.6, 2.51, 11.22], [-9.74, 5.01, 11.16], [-13.26, 2.48, 11.16], [-7.05, 1.25, 13.34], [-10.57, 6.25, 13.34], [-9.7, 1.25, 13.34], [-13.23, 6.25, 13.34], [-7.05, 5.0, 15.51], [-10.57, 2.5, 15.51], [-9.7, 5.0, 15.51], [-13.23, 2.5, 15.51], [-7.05, 1.25, 17.67], [-10.57, 6.25, 17.67], [-9.7, 1.25, 17.67], [-13.23, 6.25, 17.67], [-7.05, 5.0, 19.84], [-10.57, 2.5, 19.84], [-9.7, 5.0, 19.84], [-13.23, 2.5, 19.84], [-7.05, 1.25, 22.0], [-10.57, 6.25, 22.0], [-9.7, 1.25, 22.0], [-13.23, 6.25, 22.0], [-7.1, 5.04, 24.1], [-10.65, 2.3, 24.22], [-9.71, 4.77, 24.0], [-13.3, 2.54, 24.24], [-7.05, 1.72, 26.27], [-10.6, 5.95, 26.14], [-9.65, 0.89, 26.23], [-13.2, 6.32, 26.11], [-7.42, 5.76, 27.7], [-10.52, 1.29, 28.67], [-9.9, 3.91, 27.77], [-14.01, 1.76, 29.21], [-11.71, 1.79, 44.49], [-14.06, 1.78, 44.48], [-10.52, 4.75, 43.97], [-12.9, 6.33, 43.97], [-10.54, 7.32, 43.76], [-12.88, 3.75, 43.76], [-12.88, 0.85, 42.42], [-10.53, 2.73, 42.42], [-11.71, 5.54, 41.88], [-14.06, 5.54, 41.87], [-12.88, 3.33, 41.4], [-10.53, 0.25, 41.4], [-10.53, 4.04, 40.26], [-12.88, 7.03, 40.26], [-11.71, 1.79, 39.88], [-14.06, 1.79, 39.88], [-10.53, 6.4, 39.16], [-12.88, 4.68, 39.16], [-12.88, 7.44, 37.92], [-1.13, 3.64, 37.92], [-12.88, 2.46, 37.88], [-10.53, 1.12, 37.88], [-14.06, 5.54, 36.88], [-11.71, 5.54, 36.88], [-12.88, 1.12, 35.88], [-1.13, 2.46, 35.88], [-12.88, 3.64, 35.84], [-10.53, 7.44, 35.84], [-10.54, 4.68, 34.65], [-12.89, 6.39, 34.63], [-14.06, 1.79, 33.89], [-11.71, 1.78, 33.89], [-10.52, 7.03, 33.53], [-12.89, 4.03, 33.5], [-12.9, 0.27, 32.37], [-1.12, 3.32, 32.36], [-14.06, 5.54, 31.9], [-11.71, 5.56, 31.93], [-12.83, 2.72, 31.28], [-10.55, 0.93, 31.45], [-1.11, 3.72, 30.02], [-12.88, 7.3, 30.05], [-10.57, 6.39, 29.88], [-12.87, 4.79, 29.83], [-2.31, 1.79, 44.49], [-4.66, 1.78, 44.48], [-1.12, 4.75, 43.97], [-3.5, 6.33, 43.97], [-1.14, 7.32, 43.76], [-3.48, 3.75, 43.76], [-3.48, 0.85, 42.42], [-1.13, 2.73, 42.42], [-2.31, 5.54, 41.88], [-4.66, 5.54, 41.87], [-3.48, 3.33, 41.4], [-1.13, 0.25, 41.4], [-1.13, 4.04, 40.26], [-3.48, 7.03, 40.26], [-2.31, 1.79, 39.88], [-4.66, 1.79, 39.88], [-1.13, 6.4, 39.16], [-3.48, 4.68, 39.16], [-3.48, 7.44, 37.92], [-5.83, 3.64, 37.92], [-3.48, 2.46, 37.88], [-1.13, 1.12, 37.88], [-4.66, 5.54, 36.88], [-2.31, 5.54, 36.88], [-3.48, 1.12, 35.88], [-5.83, 2.46, 35.88], [-3.48, 3.64, 35.84], [-1.13, 7.44, 35.84], [-1.13, 4.69, 34.64], [-3.48, 6.4, 34.63], [-4.66, 1.79, 33.87], [-2.31, 1.79, 33.87], [-1.13, 7.04, 33.49], [-3.47, 4.04, 33.51], [-3.48, 0.26, 32.34], [-5.84, 3.31, 32.33], [-4.65, 5.51, 31.9], [-2.3, 5.52, 31.91], [-3.48, 2.71, 31.37], [-1.16, 0.88, 31.3], [-5.85, 3.71, 29.92], [-3.48, 7.29, 30.01], [-1.18, 6.31, 29.83], [-3.43, 4.8, 29.82], [-7.01, 1.79, 44.49], [-9.36, 1.78, 44.48], [-5.82, 4.75, 43.97], [-8.2, 6.33, 43.97], [-5.84, 7.32, 43.76], [-8.18, 3.75, 43.76], [-8.18, 0.85, 42.42], [-5.83, 2.73, 42.42], [-7.01, 5.54, 41.88], [-9.36, 5.54, 41.87], [-8.18, 3.33, 41.4], [-5.83, 0.25, 41.4], [-5.83, 4.04, 40.26], [-8.18, 7.03, 40.26], [-7.01, 1.79, 39.88], [-9.36, 1.79, 39.88], [-5.83, 6.4, 39.16], [-8.18, 4.68, 39.16], [-8.18, 7.44, 37.92], [-10.53, 3.64, 37.92], [-8.18, 2.46, 37.88], [-5.83, 1.12, 37.88], [-9.36, 5.54, 36.88], [-7.01, 5.54, 36.88], [-8.18, 1.12, 35.88], [-10.53, 2.46, 35.88], [-8.18, 3.64, 35.84], [-5.83, 7.44, 35.84], [-5.83, 4.68, 34.64], [-8.17, 6.39, 34.65], [-9.36, 1.79, 33.89], [-7.0, 1.8, 33.88], [-5.82, 7.04, 33.5], [-8.18, 4.04, 33.51], [-8.18, 0.24, 32.4], [-10.54, 3.35, 32.4], [-9.36, 5.55, 31.89], [-6.98, 5.54, 31.92], [-8.24, 2.68, 31.36], [-5.79, 0.87, 31.32], [-10.57, 3.79, 30.05], [-8.2, 7.21, 30.1], [-5.76, 6.33, 29.84], [-8.19, 4.7, 29.93]], "relaxed_positions_A": [[-0.38, 4.56, 7.4], [-3.91, 2.93, 7.4], [-2.79, 5.13, 6.71], [-6.31, 2.36, 6.71], [-0.02, 1.24, 8.95], [-3.55, 6.25, 8.95], [-2.7, 1.27, 9.04], [-6.23, 6.22, 9.04], [-0.03, 4.98, 11.22], [-3.56, 2.51, 11.22], [-2.69, 5.01, 11.16], [-6.21, 2.48, 11.16], [-0.0, 1.25, 13.34], [-3.53, 6.25, 13.34], [-2.65, 1.25, 13.34], [-6.18, 6.25, 13.34], [-0.0, 5.0, 15.51], [-3.53, 2.5, 15.51], [-2.65, 5.0, 15.51], [-6.18, 2.5, 15.51], [-0.0, 1.25, 17.67], [-3.53, 6.25, 17.67], [-2.65, 1.25, 17.67], [-6.18, 6.25, 17.67], [-0.0, 5.0, 19.84], [-3.53, 2.5, 19.84], [-2.65, 5.0, 19.84], [-6.18, 2.5, 19.84], [-0.0, 1.25, 22.0], [-3.53, 6.25, 22.0], [-2.65, 1.25, 22.0], [-6.18, 6.25, 22.0], [-0.18, 4.98, 24.03], [-3.49, 2.49, 24.24], [-2.77, 5.04, 24.38], [-6.14, 2.66, 23.98], [-0.21, 1.1, 26.23], [-3.72, 5.88, 27.02], [-2.78, 0.98, 26.39], [-6.02, 6.81, 25.82], [-0.76, 4.71, 27.57], [-3.31, 2.26, 28.64], [-5.47, 3.6, 27.44], [-7.12, 1.69, 29.39], [-7.43, 4.56, 7.4], [-10.96, 2.93, 7.4], [-9.83, 5.13, 6.71], [-13.36, 2.36, 6.71], [-7.07, 1.24, 8.95], [-10.6, 6.25, 8.95], [-9.75, 1.27, 9.04], [-13.27, 6.22, 9.04], [-7.08, 4.98, 11.22], [-10.6, 2.51, 11.22], [-9.74, 5.01, 11.16], [-13.26, 2.48, 11.16], [-7.05, 1.25, 13.34], [-10.57, 6.25, 13.34], [-9.7, 1.25, 13.34], [-13.23, 6.25, 13.34], [-7.05, 5.0, 15.51], [-10.57, 2.5, 15.51], [-9.7, 5.0, 15.51], [-13.23, 2.5, 15.51], [-7.05, 1.25, 17.67], [-10.57, 6.25, 17.67], [-9.7, 1.25, 17.67], [-13.23, 6.25, 17.67], [-7.05, 5.0, 19.84], [-10.57, 2.5, 19.84], [-9.7, 5.0, 19.84], [-13.23, 2.5, 19.84], [-7.05, 1.25, 22.0], [-10.57, 6.25, 22.0], [-9.7, 1.25, 22.0], [-13.23, 6.25, 22.0], [-7.09, 5.08, 24.14], [-10.64, 2.3, 24.23], [-9.7, 4.77, 24.0], [-13.29, 2.5, 24.26], [-7.09, 1.72, 26.27], [-10.62, 5.89, 26.17], [-9.66, 0.85, 26.21], [-13.22, 6.22, 26.14], [-7.39, 5.8, 27.7], [-10.52, 1.33, 28.68], [-9.75, 3.93, 27.79], [-14.01, 1.82, 29.24], [-11.69, 1.82, 44.55], [-14.04, 1.82, 44.54], [-10.51, 4.78, 44.02], [-12.88, 6.36, 44.02], [-10.53, 7.36, 43.81], [-12.86, 3.78, 43.81], [-12.87, 0.88, 42.48], [-10.52, 2.76, 42.48], [-11.69, 5.57, 41.93], [-14.04, 5.57, 41.92], [-12.87, 3.36, 41.45], [-10.52, 0.28, 41.45], [-10.52, 4.08, 40.32], [-12.87, 7.07, 40.31], [-11.69, 1.83, 39.93], [-14.04, 1.83, 39.93], [-10.52, 6.43, 39.21], [-12.87, 4.72, 39.21], [-12.87, 7.47, 37.97], [-1.12, 3.67, 37.97], [-12.87, 2.5, 37.94], [-10.52, 1.15, 37.94], [-14.04, 5.57, 36.93], [-11.69, 5.57, 36.94], [-12.87, 1.15, 35.93], [-1.12, 2.5, 35.93], [-12.87, 3.67, 35.9], [-10.52, 7.47, 35.9], [-10.52, 4.71, 34.68], [-12.88, 6.42, 34.66], [-14.05, 1.82, 33.93], [-11.7, 1.81, 33.93], [-10.51, 7.05, 33.57], [-12.87, 4.06, 33.54], [-12.88, 0.3, 32.42], [-1.11, 3.35, 32.41], [-14.04, 5.57, 31.96], [-11.71, 5.58, 32.0], [-12.81, 2.79, 31.29], [-10.5, 0.88, 31.43], [-1.16, 3.72, 30.08], [-12.86, 7.4, 30.1], [-10.66, 6.34, 29.84], [-12.85, 4.91, 29.83], [-2.3, 1.82, 44.55], [-4.64, 1.82, 44.54], [-1.11, 4.78, 44.02], [-3.49, 6.36, 44.02], [-1.13, 7.36, 43.81], [-3.46, 3.78, 43.81], [-3.47, 0.88, 42.48], [-1.12, 2.76, 42.48], [-2.29, 5.57, 41.93], [-4.64, 5.57, 41.92], [-3.47, 3.36, 41.45], [-1.12, 0.28, 41.45], [-1.12, 4.08, 40.32], [-3.47, 7.07, 40.31], [-2.29, 1.83, 39.93], [-4.64, 1.83, 39.93], [-1.12, 6.43, 39.21], [-3.47, 4.72, 39.21], [-3.47, 7.47, 37.97], [-5.82, 3.67, 37.97], [-3.47, 2.5, 37.94], [-1.12, 1.15, 37.94], [-4.64, 5.57, 36.93], [-2.3, 5.57, 36.94], [-3.47, 1.15, 35.93], [-5.82, 2.5, 35.93], [-3.47, 3.67, 35.9], [-1.12, 7.47, 35.9], [-1.12, 4.72, 34.67], [-3.47, 6.43, 34.65], [-4.65, 1.83, 33.92], [-2.3, 1.83, 33.92], [-1.14, 7.07, 33.53], [-3.46, 4.08, 33.56], [-3.46, 0.3, 32.43], [-5.81, 3.33, 32.35], [-4.63, 5.55, 31.98], [-2.31, 5.57, 31.9], [-3.43, 2.77, 31.39], [-1.18, 0.89, 31.28], [-5.84, 3.71, 29.93], [-3.41, 7.3, 30.14], [-1.1, 6.28, 29.81], [-3.54, 4.84, 29.79], [-7.0, 1.82, 44.55], [-9.34, 1.82, 44.54], [-5.81, 4.78, 44.02], [-8.18, 6.36, 44.02], [-5.83, 7.36, 43.81], [-8.16, 3.78, 43.81], [-8.17, 0.88, 42.48], [-5.82, 2.76, 42.48], [-6.99, 5.57, 41.93], [-9.34, 5.57, 41.92], [-8.17, 3.36, 41.45], [-5.82, 0.28, 41.45], [-5.82, 4.08, 40.32], [-8.17, 7.07, 40.31], [-6.99, 1.83, 39.93], [-9.34, 1.83, 39.93], [-5.82, 6.43, 39.21], [-8.17, 4.72, 39.21], [-8.17, 7.47, 37.97], [-10.52, 3.67, 37.97], [-8.17, 2.5, 37.94], [-5.82, 1.15, 37.94], [-9.34, 5.57, 36.93], [-6.99, 5.57, 36.94], [-8.17, 1.15, 35.93], [-10.52, 2.5, 35.93], [-8.17, 3.67, 35.9], [-5.82, 7.47, 35.9], [-5.82, 4.72, 34.7], [-8.16, 6.43, 34.68], [-9.35, 1.82, 33.93], [-6.99, 1.84, 33.92], [-5.81, 7.07, 33.54], [-8.19, 4.08, 33.54], [-8.16, 0.28, 32.45], [-10.52, 3.35, 32.43], [-9.35, 5.58, 31.9], [-6.98, 5.56, 31.97], [-8.23, 2.72, 31.37], [-5.73, 0.87, 31.3], [-10.55, 3.78, 30.11], [-8.33, 7.29, 30.16], [-5.73, 6.28, 29.87], [-8.18, 4.77, 29.9]], "largest_force_eV_per_A": 0.046}, "notes_on_the_results": {"warnings": ["The Fermi level has reached r²SCAN's own conduction band, whose carriers hold it back, so the barriers are less sure. The edges are read just behind the relaxed atoms.", "The joined cell has rearranged, moving an atom of Se in CdSe by 3.3 Å, and another search could end elsewhere.", "The crystals have begun to react or mix, and the values include that. These atoms have lost at least half of their shortest bonds to their own crystal, and are bonded to the other: 1 Cd of CdSe (from Se to V) and 2 Se of CdSe (from Cd to V)."]}, "run_times": ["structure search with the learned potential PET-MAD and D3 (220 atoms): 413 s on 16 vCPUs (Intel Xeon).", "r²SCAN+rVV10 potentials and edges of a bulk crystal in our DFT code (4 atoms): 6 s on 16 vCPUs (AMD EPYC).", "HSE06 band edges of a bulk crystal in our DFT code (4 atoms): 26 s on 16 vCPUs (Intel Xeon).", "r²SCAN+rVV10 relaxation of a slab in our DFT code, 7 runs (88 to 220 atoms): 96 to 1,487 s each on 16 vCPUs (AMD EPYC, Intel Xeon).", "r²SCAN+rVV10 single point of a slab in our DFT code, 7 runs (88 to 220 atoms): 86 to 1,200 s each on 16 vCPUs (AMD EPYC, Intel Xeon)."]}